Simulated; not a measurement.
{"property": "ideal shear strength", "host": "BAs", "host_structure": "zinc-blende", "load": "shear on (1 1 1) along [-1 -1 2]", "series": ["Ideal strengths of zinc-blende BAs", "The ideal strength of zinc-blende crystals in shear on (1 1 1) along [-1 -1 2]"], "definition": "The crystal's (1 1 1) planes, whose normal is z, are sheared evenly towards [-1 -1 2], which is x, with its atoms and the other five stresses relaxed. The ideal strength is the first peak of the true stress against the engineering strain, along a path that keeps the cell's periodicity and the symmetry that the load leaves. It is an upper bound for a crystal with no defects, and real ones usually fail far below it.", "method": "r²SCAN, PBEsol and RPBE each relaxed the crystal and followed its own path, in VASP 6.6.1 (a patched build), in a cell of 2 atoms with 10,648 k-points and Gaussian smearing of 0.1 eV. All values are from plane waves to 600 eV and the PAW datasets B_GW and As_d. Stresses were corrected for the basis's Pulay stress. An optimiser of ours relaxed whatever the load's symmetry leaves free, until what was left should change the stress by about 1% or 0.02 GPa, though a point, even the peak, can be some 6% high where the crystal is about to give way. The highest point was then nudged, within that symmetry, and relaxed again more tightly. A fall of under 2% or 0.03 GPa isn't counted as a peak. The peak is the highest calculated point, so its strain can be off by half a step, and its stress can be about 2% low. HSE06 is a single point at r²SCAN's peak, on 216 k-points. Its stress is the slope of its energy along that path, with r²SCAN's change to the finer mesh added, so it only estimates its own peak. The runs had no spin, and at the highest stress a start from parallel moments found no lower state. r²SCAN's path was tested near its highest stress, and further back if it was unstable there. The test took the phonons by finite displacements (Phonopy), at the 16 wavevectors of a supercell of 32 atoms with 96 k-points, and long waves in every direction from the elastic constants under that stress. It misses instabilities at other wavevectors, and any that has healed by that strain. Wavevectors are in the conventional cell's reciprocal vectors. Gaps are those on the k-mesh. There is no spin–orbit coupling, zero-point motion or temperature.", "known_errors": "On the cases calculated so far, the main method missed its check against published measurements, most of them taken from abstracts or at second hand: a crystal's lowest limit in shear differed from the stress at an indenter's first pop-in by 38% (1.9 GPa) at the median of 22 crystals, and was the higher in 12, and the order was right in 83% of the pairs whose measurements differ by over 30%. In a sample of cases, a finer k-mesh with less smearing moved most peaks by under 1%, but several metals' by up to 7%. Where a curve pauses, the mesh can also decide whether that pause counts as the first peak, and so change the value severalfold. Single points in a second code, our DFT code, on the same structures gave most peak stresses within 2%, and all over 1 GPa within 6%. Where PBEsol's peak was estimated in the same way as HSE06's, as a test, it missed that functional's own by 1% at the median, but by over 10% in a few cases.", "doubts": ["Some of these results are doubtful; see the notes after them."], "peak_stress_GPa": {"r2SCAN": 30.1, "PBEsol": 27.7, "RPBE": 26.2, "HSE06": 33.4}, "agreement": "The methods span 7.2 GPa, or 25% of their mean size.", "strain_at_the_peak_percent": {"r2SCAN": 25.8, "PBEsol": 24.5, "RPBE": 24.5}, "how_the_path_ends": {"r2SCAN, PBEsol and RPBE": "The stress passes through a smooth peak."}, "earlier_instability": "In r²SCAN no tested phonon or long wave is clearly unstable at a strain of 24.5%, where the stress is 99% of its highest.", "peak_stress_over_modulus_under_this_load_r2SCAN": 0.245, "unstrained_crystal": {"space_group": "F-43m (216)", "conventional_cell_to_which_the_indices_refer": {"r2SCAN": {"a_ang": 4.786}, "PBEsol": {"a_ang": 4.767}, "RPBE": {"a_ang": 4.839}}, "modulus_under_this_load_from_the_elastic_constants_r2SCAN_GPa": 123, "the_same_from_a_parabola_through_the_path's_first_three_points_r2SCAN_GPa": 123, "structure_r2SCAN": {"cell_ang": [[0.977, -1.692, 2.763], [0.977, 1.692, 2.763], [-1.954, 0.0, 2.763]], "atoms_ang": ["B 0.000 0.000 0.000", "As 0.000 0.000 2.072"]}}, "path_r2SCAN": {"columns": ["strain_percent", "stress_GPa", "energy_meV_per_atom", "volume_change_percent", "strain_along_z_percent", "the_B–As_bond_that_stretches_most_ang", "gap_eV"], "rows": ["0.0 | 0.0 | 0.0 | 0.0 | 0.0 | 2.072 | 1.37", "1.4 | 1.75 | 1.0 | 0.0 | 0.0 | 2.073 | 1.26", "3.5 | 4.46 | 6.6 | 0.0 | 0.1 | 2.074 | 1.09", "7.0 | 9.18 | 26.9 | 0.1 | 0.2 | 2.08 | 0.8", "10.5 | 14.1 | 61.5 | 0.2 | 0.5 | 2.089 | 0.5", "14.0 | 18.9 | 110.9 | 0.4 | 1.0 | 2.103 | 0.18", "17.5 | 23.6 | 174.8 | 0.6 | 1.6 | 2.123 | 0.0", "21.0 | 27.5 | 251.9 | 1.0 | 2.4 | 2.151 | 0.0", "24.5 | 29.8 | 338.5 | 1.4 | 3.3 | 2.194 | 0.0", "25.8 | 30.1 | 372.9 | 1.7 | 3.7 | 2.219 | 0.0", "28.0 | 29.5 | 428.2 | 2.2 | 4.4 | 2.263 | 0.0", "31.5 | 23.3 | 506.2 | 3.7 | 6.0 | 2.395 | 0.0"]}, "tests_of_stability_r2SCAN": {"columns": ["strain_percent", "lowest_phonon", "stiffness_of_the_softest_long_wave_GPa"], "rows": ["24.5 | 3.80 THz at q = (0.5, 0.5, 0) | 17.7"]}, "path_PBEsol_strain_percent_and_stress_GPa": "0.0 0.0; 1.4 1.64; 3.5 4.19; 7.0 8.65; 10.5 13.3; 14.0 17.8; 17.5 22.1; 21.0 25.6; 24.5 27.7; 28.0 27.1", "path_RPBE_strain_percent_and_stress_GPa": "0.0 0.0; 1.4 1.58; 3.5 4.03; 7.0 8.28; 10.5 12.7; 14.0 17.0; 17.5 21.1; 21.0 24.5; 24.5 26.2; 28.0 25.5", "at_the_highest_stress_r2SCAN": {"space_group": "Cm (8)", "stresses_xx_yy_zz_yz_xz_xy_GPa_tension_positive": [-0.01, 0.0, -0.01, 0.0, 30.1, 0.0], "bonds_in_the_cell_with_their_lengths_unstrained_and_here_ang": ["1 B–As: 2.07 to 2.22", "2 B–As: 2.07 to 2.11", "1 B–As: 2.07 to 1.99"], "structure": {"cell_ang": [[1.682, -1.675, 2.866], [1.682, 1.675, 2.866], [-1.223, 0.0, 2.866]], "atoms_ang": ["B -0.046 0.000 0.010", "As 0.581 0.000 2.140"]}}, "gaps_there_on_HSE06's_mesh_eV": {"HSE06": 0.0, "r2SCAN": 0.0}, "notes_on_the_results": {"doubts": ["HSE06's estimate is rough, since on its coarser k-mesh the same estimate of r²SCAN's own stress is 6% off."]}, "run_times": ["r²SCAN relaxation of the crystal, in VASP (2 atoms): 215 s on 16 vCPUs (AMD EPYC).", "r²SCAN relaxations along the path, in VASP, 4 runs (2 atoms): 877 to 1,308 s each on 16 vCPUs (AMD EPYC).", "r²SCAN single point at the peak, and a trial of moments, in VASP (2 atoms): 376 s on 16 vCPUs (AMD EPYC).", "HSE06 single point at the peak, in VASP (2 atoms): 337 s on 32 vCPUs (AMD EPYC).", "r²SCAN single point at the peak, in VASP (2 atoms): 14 s on 16 vCPUs (AMD EPYC).", "r²SCAN phonons and stiffness of the unstrained crystal, in VASP (32 atoms): 1,911 s on 32 vCPUs (AMD EPYC).", "r²SCAN phonons and stiffness of the strained crystal, in VASP (32 atoms): 4,367 s on 32 vCPUs (AMD EPYC).", "PBEsol relaxation of the crystal, in VASP (2 atoms): 19 s on 16 vCPUs (Intel Xeon).", "PBEsol relaxations along the path, in VASP (2 atoms): 1,057 s on 16 vCPUs (Intel Xeon).", "RPBE relaxation of the crystal, in VASP (2 atoms): 25 s on 16 vCPUs (AMD EPYC).", "RPBE relaxations along the path, in VASP (2 atoms): 1,282 s on 16 vCPUs (AMD EPYC)."]}